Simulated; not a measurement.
{"formula": "YCrSe3", "space_group": "Pnma", "property": "magnetic ground state among collinear orders", "method": {"name": "r²SCAN", "program": "dft", "known_error": "On insulators without a U in our tests, it told rightly whether a magnet has a net moment or is an antiferromagnet in 124 of 135, missed measured ordered moments by 0.4 μB on average, and gave an order to 9 of 22 that really have none. Its competing phases and elements may have used any of our builds. Put on one zero, their energies agreed within 0.13 meV per atom in nine of ten, but about one magnetic run in fifty ended in another state."}, "notes": ["The moments are spins alone, and a site's is that within a sphere whose radius is about 0.4 of its atom's shortest bond.", "A label such as Se2 counts that element's sites, in the structure's order."], "caution": "Some of these results are doubtful; see the notes after them.", "structure": {"cell": {"a": 8.467, "b": 3.861, "c": 13.184}, "sites": [["Y", "4c", 0.0586, 0.25, 0.1744], ["Cr", "4c", 0.3313, 0.25, 0.9553], ["Se", "4c", 0.1995, 0.25, 0.7841], ["Se", "4c", 0.3472, 0.25, 0.5165], ["Se", "4c", 0.5042, 0.25, 0.1077]], "relaxed_in": "r²SCAN", "starting_structure": "a guess, made by putting other elements into another crystal's structure, and relaxing or resizing it with learned potentials"}, "values": {"magnetic_order": "antiferromagnetic", "kind_of_order_is_decided_in_this_method": false, "net_moment_μB_per_formula_unit": 0.0, "site_moments_μB": {"Cr": [2.89, -2.89], "Se2": [0.04, -0.04], "Se3": [0.1, -0.1]}, "list_of_orders": [{"order": "the ground state's order (spins opposed in none of the Cr–Cr pairs at 3.64 Å, none at 6.05 Å and all at 6.87 Å)", "energy_meV_per_magnetic_atom": -0.9}, {"order": "parallel spins", "energy_meV_per_magnetic_atom": 0}, {"order": "spins opposed in none of the Cr–Cr pairs at 3.64 Å, all at 6.05 Å and half at 6.87 Å", "energy_meV_per_magnetic_atom": 2.1}, {"order": "spins opposed in half of the Cr–Cr pairs at 3.64 Å, half at 6.05 Å and half at 6.87 Å", "energy_meV_per_magnetic_atom": 13.9}, {"order": "spins opposed in all of the Cr–Cr pairs at 3.64 Å, all at 6.05 Å and all at 6.87 Å", "energy_meV_per_magnetic_atom": 24}]}, "ground_state": {"method": "r²SCAN", "program": "dft", "energy_above_hull_meV_per_atom": 55}, "notes_on_the_results": {"notes": ["By their coarse meshes of k-points, the list's energies can be several meV off.", "The magnetic order is undecided, since the lowest states are too close to rank with confidence. One of them has a net moment of 3.0 μB per formula unit, and the values are for another. Spins are parallel out to 6.56 Å, and opposed in all of the Cr–Cr pairs at 6.87 Å and in all at 7.01 Å. The spins form (100) layers 1.4 to 2.9 Å apart, two up and two down.", "This is the lowest state found from 13 collinear starts. The list's distances and energies, per Cr, are from rougher runs with fewer k-points, on the structure relaxed from parallel spins. With the full k-points, and relaxed only where that promised a gain, this state lies 0.9 meV per Cr below parallel spins. Relaxing this order promised next to no gain, so its structure is the one to which the parallel start relaxed. The gap depends on the order: in r²SCAN and on the same k-points, another state, with a net moment of 3.0 μB per formula unit, has a gap that is 0.23 eV narrower. The list leaves out further states, from +27 up.", "Without a U, the gap in r²SCAN of a compound with moments on an open d shell can be several times too narrow."]}}